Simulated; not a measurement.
{"title": "Diffusion of Br through Mo, as an interstitial", "series": ["Br in elemental metals, between the sites", "Light impurities in Mo, between the sites"], "method": "Plane-wave PAW DFT in VASP 6.6.1, in a neutral periodic cell of the ideal crystal, of fixed size, with no spin–orbit coupling. The supercells have no spin, though PBEsol tested the guest's main structures for a moment. The learned potentials PET-OMat-S 1.0 and PET-MAD-S 1.6 proposed structures and shaped the optimiser's steps, and give none of the values. r²SCAN relaxed them with quicker settings: a coarse 2×2×2 k-mesh, a smearing of 0.2 eV, a cutoff of 400 eV, and softer PAW datasets, some with fewer semicore shells. Those also gave the guest's force constants, by central differences with the host held still. Its final energies are single points at 500 eV, with the recommended or harder datasets, on a 5×5×5 mesh in the coarse mesh's density (Harris's energy), extrapolated from a smearing of 0.1 eV to none. For those each structure was given any symmetry that it had within 0.1 Å, and stretched to those datasets' lattice, which was relaxed at 800 eV. r²SCAN+rVV10, PBEsol and RPBE gave single points at those structures on the coarse mesh, stretched to each one's own lattice (for r²SCAN+rVV10 only to first order, by the pressure), and take r²SCAN's correction for the mesh and its force constants. Each relaxed its own gases and elements.", "search": "Between them the potentials found 4 forms and tried 46 paths. r²SCAN's runs on those that could matter numbered 5 for single points, 2 for relaxations and 1 for searches for saddles. Each new saddle that converged was followed down to its ends. Twenty random cases were searched again, harder and from another seed but with the same potentials. They gave no path that was over 0.02 eV (1%) lower. The guest may push out a host atom that stays near, but the crystal has no other defect. In a real film, grain boundaries are often much faster than the lattice.", "definitions": "A migration barrier is the highest saddle of the lowest path found on which the guest can travel without end in those directions, over its lowest form. Directions are on the conventional cell's three axes. The diffusivity is a lone interstitial's, from harmonic transition-state theory for each hop found, summed over the crystal's network of them. It counts only the guest's own vibrations, and leaves out the host's, tunnelling, recrossing, expansion, melting and changes of phase. The theory fails where a barrier is under a few kT, and an error of 0.1 eV is 0.75 decades at 400 °C. The activation energy and D₀ are those of the tangent to ln D against 1/kT. The permeability is the interstitials' steady flux times a film's thickness, with 1 bar of each named gas on one side and no guest on the other. It assumes a dilute solution, surfaces in equilibrium with the gases, and that no compound of the guest forms, so under a reactive gas it's only a coefficient, to be scaled down to the guest's real activity. A relaxation volume is the defect's swelling of the crystal at a fixed shape: the rise in the cell's pressure times its volume, over the bulk modulus for an even scaling of the perfect crystal. A free crystal's can differ much where the crystal is anisotropic or its atoms shift under pressure, and a small one even in sign. The strain energy is roughly what the even swelling would release, and hasn't been taken off.", "known_errors": "We found no sound measurement for this sort of guest and host, so these values are unchecked. In tests, a still finer mesh moved barriers by up to 0.04 eV (3%) in eight cases, harder datasets at 600 eV by up to 0.01 eV (1%) in six, and a self-consistent density by as much in five. The fine mesh's own correction can be 0.2 eV (about 10%), so the path that the coarse one chose may not be quite the lowest. The cell's size wasn't tested. Relaxation volumes come from the coarse mesh, and were up to 12% off for five interstitials, and probably about 20% for copper's vacancy, though one doubtful test gave 50%. A hop that seemed to lie well under the highest had only one single point, which can miss its top.", "doubts": ["Some of these results are doubtful; see the notes after them."], "host": {"name": "Mo", "structure": "body-centred cubic", "space_group": "Im-3m (229)", "r²SCAN lattice constants, Å": [3.156, 3.156, 3.156], "r²SCAN bulk modulus, under a uniform stretch with no relaxation, GPa": 270, "supercell": "108 sites, about 13 Å or more from their images"}, "traps": "In r²SCAN, a vacancy binds this guest by 8.23 eV. With vacancies in equilibrium, r²SCAN has only about 10^-39 of the guests as interstitials at 400 °C. So a measured diffusivity would be that much lower, unless the guest moves faster with vacancies, which wasn't calculated. Such traps lower the effective diffusivity, but not the steady permeation by interstitials.", "values": {"migration barrier in all three dimensions, eV": {"static": {"r²SCAN": 0.04, "r²SCAN+rVV10": 0.04, "PBEsol": 0.05, "RPBE": 0.05}, "with zero-point energies": {"r²SCAN": 0.03, "r²SCAN+rVV10": 0.03, "PBEsol": 0.04, "RPBE": 0.03}}, "agreement": "r²SCAN, r²SCAN+rVV10, PBEsol and RPBE put the lowest static barrier from 0.04 to 0.05 eV.", "diffusivity": {"log₁₀ D, with D in m²/s": {"100 °C": {"r²SCAN": -8.5, "r²SCAN+rVV10": -8.5, "PBEsol": -8.6, "RPBE": -8.6}, "400 °C": {"r²SCAN": -8.3, "r²SCAN+rVV10": -8.3, "PBEsol": -8.3, "RPBE": -8.3}, "800 °C": {"r²SCAN": -8.2, "r²SCAN+rVV10": -8.2, "PBEsol": -8.2, "RPBE": -8.2}}, "activation energy at 400 °C, eV": {"r²SCAN": 0.04, "r²SCAN+rVV10": 0.03, "PBEsol": 0.05, "RPBE": 0.04}, "log₁₀ D₀ at 400 °C, with D₀ in m²/s": {"r²SCAN": -8.1, "r²SCAN+rVV10": -8.1, "PBEsol": -8.0, "RPBE": -8.0}}, "log₁₀ of the permeability, in atoms m⁻¹ s⁻¹": {"under Br₂": {"100 °C": {"r²SCAN": -100.7, "r²SCAN+rVV10": -99.7, "PBEsol": -93.0, "RPBE": -99.1}, "400 °C": {"r²SCAN": -48.3, "r²SCAN+rVV10": -47.8, "PBEsol": -44.0, "RPBE": -47.4}, "800 °C": {"r²SCAN": -24.0, "r²SCAN+rVV10": -23.6, "PBEsol": -21.3, "RPBE": -23.4}}, "under HBr and H₂": {"100 °C": {"r²SCAN": -108.4, "r²SCAN+rVV10": -107.3, "PBEsol": -100.5, "RPBE": -105.9}, "400 °C": {"r²SCAN": -52.8, "r²SCAN+rVV10": -52.2, "PBEsol": -48.4, "RPBE": -51.4}, "800 °C": {"r²SCAN": -26.9, "r²SCAN+rVV10": -26.6, "PBEsol": -24.2, "RPBE": -26.1}}}}, "the lowest form, in r²SCAN": {"form": "The guest lies 1.36 Å from the nearest site, which is one of Mo. Site with no atom of its own within 0.7 Å: Mo (1.4 Å from the guest). An atom of Mo (2.2 Å from the guest) lies off the sites, or shares one.", "guest's nearest atoms' distances, Å": {"Mo": [2.24, 2.28, 2.28, 2.52, 2.52]}, "guest's Bader charge, e": -0.78, "guest's Bader volume, Å³": 15.2, "quanta of the guest's vibrations, meV": [18, 40, 42], "relaxation volume, Å³": 24.8, "strain energy of the fixed cell, eV": 0.31, "atoms around the guest (x y z from it, Å)": "Mo -1.59 0.00 -1.59; Mo 0.75 -2.01 0.75; Mo 0.75 2.01 0.75; Mo -0.95 0.00 2.34; Mo 2.34 0.00 -0.95; Mo -2.54 1.61 0.61; Mo -2.54 -1.61 0.61; Mo 0.61 1.61 -2.54; Mo 0.61 -1.61 -2.54; Mo 2.23 0.00 2.23; Mo -1.00 -3.19 -1.00; Mo -1.00 3.19 -1.00"}, "the highest saddle for travel in all three dimensions, in r²SCAN": {"on a hop in which": "the guest moves 0.64 Å", "form": "The guest lies 1.46 Å from the nearest site, which is one of Mo. Site with no atom of its own within 0.7 Å: Mo (1.5 Å from the guest). An atom of Mo (2.3 Å from the guest) lies off the sites, or shares one.", "guest's nearest atoms' distances, Å": {"Mo": [2.25, 2.27, 2.27, 2.4, 2.63]}, "guest's Bader charge, e": -0.77, "guest's Bader volume, Å³": 15.1, "quanta of the guest's vibrations across the path, meV": [32, 40], "relaxation volume, Å³": 24.9, "strain energy of the fixed cell, eV": 0.31, "atoms around the guest (x y z from it, Å)": "Mo 0.00 -1.33 -1.81; Mo -2.04 0.88 0.51; Mo 2.04 0.88 0.51; Mo 0.00 -0.89 2.23; Mo 0.00 2.36 -1.17; Mo 1.60 -2.44 0.39; Mo -1.60 -2.44 0.39; Mo 0.00 2.32 2.02; Mo 1.62 0.72 -2.78; Mo -1.62 0.72 -2.78"}, "path": {"about": "These hops can be repeated without end, with any steps between forms that differ by under 0.35 Å, which are taken to have no barrier and aren't listed. Energies here are r²SCAN's with the quicker settings, which can be 0.1 eV or more off, over form A, which is the lowest. A form with no energy wasn't fully relaxed in DFT, and its shape may be a learned potential's.", "forms": {"A": {"energy, eV": 0.0, "form": "The guest lies 1.36 Å from the nearest site, which is one of Mo. Site with no atom of its own within 0.7 Å: Mo (1.4 Å from the guest). An atom of Mo (2.2 Å from the guest) lies off the sites, or shares one.", "guest's nearest atoms' distances, Å": {"Mo": [2.24, 2.28, 2.28, 2.52, 2.52]}}, "B": {"energy, eV": -0.02, "form": "The guest lies 1.76 Å from the nearest site, which is one of Mo.", "guest's nearest atoms' distances, Å": {"Mo": [2.28, 2.28, 2.28, 2.28, 2.85, 2.85, 2.85, 2.85]}}}, "hops": [{"from": "B", "to": "A", "in which": "the guest moves 0.64 Å", "top, eV": 0.0}, {"from": "A", "to": "B", "in which": "the guest moves 0.64 Å", "top, eV": 0.0}]}, "notes_on_the_results": {"doubts": ["The fixed cell holds 0.31 eV of strain with the lowest interstitial, and in a larger one its energy would probably be lower by half of that or more.", "The fixed cell holds 0.31 eV of strain with the highest saddle, and in a larger one its energy would probably be lower by half of that or more.", "With zero-point energies the barrier is under 2 kT at 400 °C, so the diffusivities are only rough."]}, "run_times": ["a perfect crystal, relaxed in r²SCAN in VASP, 3 runs (1 atoms): 62 to 124 s each on 32 vCPUs (AMD EPYC).", "a perfect crystal, relaxed in PBEsol in VASP, 2 runs (1 atoms): 40 to 48 s each on 32 vCPUs (AMD EPYC).", "a perfect crystal, relaxed in RPBE in VASP, 2 runs (1 atoms): 36 to 49 s each on 32 vCPUs (AMD EPYC).", "a perfect crystal, relaxed in r²SCAN+rVV10 in VASP, 2 runs (1 atoms): 50 to 160 s each on 32 vCPUs (AMD EPYC).", "a reference gas, relaxed in r²SCAN in VASP, with its vibrations, 3 runs (2 atoms): 171 to 225 s each on 16 vCPUs (AMD EPYC).", "a reference gas, relaxed in PBEsol in VASP, with its vibrations, 3 runs (2 atoms): 78 to 195 s each on 16 vCPUs (AMD EPYC).", "a reference gas, relaxed in RPBE in VASP, with its vibrations, 3 runs (2 atoms): 80 to 177 s each on 16 vCPUs (AMD EPYC).", "a reference gas, relaxed in r²SCAN+rVV10 in VASP, with its vibrations, 3 runs (2 atoms): 389 to 766 s each on 16 vCPUs (AMD EPYC).", "single points in r²SCAN and r²SCAN+rVV10 in VASP, with Bader charges by critic2, and r²SCAN's levels on the fine mesh, 4 runs (108 to 109 atoms): 3,731 to 11,939 s each on 32 vCPUs (AMD EPYC, Intel Xeon).", "a PBEsol single point in VASP, on the coarse mesh, 4 runs (108 to 109 atoms): 1,063 to 1,654 s each on 16 vCPUs (AMD EPYC).", "a RPBE single point in VASP, on the coarse mesh, 4 runs (108 to 109 atoms): 1,213 to 1,945 s each on 16 vCPUs (AMD EPYC, Intel Xeon).", "a search for forms and paths with the learned potential PET-OMat-S 1.0, which only proposes structures (109 atoms): 911 s on 8 vCPUs (AMD EPYC).", "a search for forms and paths with the learned potential PET-MAD-S 1.6, which only proposes structures (109 atoms): 544 s on 8 vCPUs (AMD EPYC).", "the choice of the next runs, with any further paths from the learned potential PET-OMat-S 1.0, 3 runs: 2 to 3 s each on 4 vCPUs (AMD EPYC).", "a r²SCAN single point in VASP, to screen a proposed structure, 5 runs (109 atoms): 1,320 to 1,774 s each on 16 vCPUs (AMD EPYC, Intel Xeon).", "a r²SCAN relaxation in VASP, with the guest's force constants, 2 runs (109 atoms): 2,722 to 5,045 s each on 32 vCPUs (AMD EPYC).", "a r²SCAN search for a saddle in VASP, with the guest's force constants and a descent to its ends (109 atoms): 9,648 s on 32 vCPUs (AMD EPYC).", "PBEsol single points in VASP, with and without spin, 2 runs (109 atoms): 2,596 to 3,688 s each on 16 vCPUs (AMD EPYC)."]}